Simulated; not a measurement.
{"formula": "Ba6AsTe2At3", "space_group": "C2/m", "property": "orbital make-up of the electronic states", "method": {"name": "r²SCAN+rVV10, with Löwdin's projections of the states", "program": "our DFT code", "known_error": "In our tests on 61 crystals, our DFT code and VASP agreed within 0.05 eV on a centre and 1 point on a share nine times in ten, but another choice of orbitals often changes a share by 10 to 60% of itself, and typically moves a centre by 0.1 eV, or by 0.3 for an early metal's d and 0.7 for a metal's p."}, "notes": ["Our DFT code projects the states on free atoms' orbitals, made orthogonal by Löwdin's method, and our own script averages over energy, so counts and shares are approximate.", "A shell's centre is the mean energy of the middle 80% of its filled states, over all its element's atoms, and its marks are the means around their 10% and 90% points. Its count includes its share of the bonds, so a formally empty shell has one too.", "Energies are from the Fermi level, and states are counted down to −17 eV. A shell may have gaps between its marks, so its centre is a mean and needn't be a level. Weight in a distant band can pull a mark far out, and the centre too.", "Densities of states are of both spins, and are converged to about 5%, except beside narrow peaks and in dips. Those at the Fermi level are averaged over about 0.1 eV, so beside a steep edge they take in its tail.", "The rest of the states lies in shells that aren't named, such as most elements' outer s, or in no orbital, as between the atoms. Most metals' empty p shells aren't projected on, so their neighbours' counts and shares take in part of that weight.", "The empty d shell of Ba is projected on for the shares, and not for the counts.", "The d shell of Ba is wide enough to take in part of the neighbours' states, so its weight at the Fermi level can be too high.", "These states are calculated without spin–orbit coupling, which would split At 6p, Ba 5p and Te 5p.", "The remaining notes are on the crystal's structure and ground state.", "Nearly all the compounds of At from which the hull is built are copies of like elements' compounds, so a missing competing phase is likelier than usual.", "Spin–orbit coupling, left out unless a result names it, is strong in At. In our r²SCAN tests it raised four astatides' formation energies by 0.2 eV per At atom, lowered KAtF₄'s by as much, and narrowed the astatides' gaps by up to 0.9 eV."], "structure": {"cell": {"a": 8.552, "b": 14.781, "c": 8.696, "beta": 109.08}, "sites": [["Ba", "4i", 0.2423, 0, 0.7794], ["Ba", "8j", 0.2301, 0.1583, 0.2161], ["As", "2a", 0, 0, 0], ["Te", "4g", 0, 0.3342, 0], ["At", "2d", 0, 0.5, 0.5], ["At", "4h", 0, 0.173, 0.5]], "relaxed_in": "r²SCAN+rVV10", "starting_structure": "a guess, made by putting other elements into another crystal's structure, with its cell estimated from like compounds, by learned potentials and a fit to DFT's volumes"}, "values": {"filled_shells": {"Ba 5p": {"electrons_per_atom": 5.9, "centre_eV": -15.0, "lower_mark_eV": -15.2, "upper_mark_eV": -14.8}, "As 4s": {"electrons_per_atom": 1.8, "centre_eV": -10.21, "lower_mark_eV": -11.4, "upper_mark_eV": -10.2}, "As 4p": {"electrons_per_atom": 5.0, "centre_eV": -2.3, "lower_mark_eV": -2.7, "upper_mark_eV": -2.2}, "Te 5s": {"electrons_per_atom": 1.8, "centre_eV": -11.85, "lower_mark_eV": -13.2, "upper_mark_eV": -11.8}, "Te 5p": {"electrons_per_atom": 5.4, "centre_eV": -3.6, "lower_mark_eV": -4.1, "upper_mark_eV": -3.4}, "At 6p": {"electrons_per_atom": 5.7, "centre_eV": -5.18, "lower_mark_eV": null, "upper_mark_eV": -4.7}}, "states_at_the_fermi_level_per_eV_per_atom": 0.44, "mean_states_per_eV_per_atom_in_ranges_from_the_fermi_level": {"−1.5 to 0 eV": 0.11, "−0.3 to 0 eV": 0.34, "0 to 0.3 eV": 0.59, "0 to 1.5 eV": 0.77}, "shares_at_the_fermi_level_percent": {"Ba 5d": 88, "At 6p": 2, "Te 5p": 1, "As 4p": 1, "the rest": 7}, "states_at_the_fermi_level_per_eV_per_atom_of_its_element": {"Ba 5d": 0.77, "As 4s": 0.005, "As 4p": 0.043, "Te 5s": 0.005, "Te 5p": 0.033, "At 6p": 0.036}}, "ground_state": {"method": "r²SCAN+rVV10", "program": "our DFT code", "energy_above_hull_meV_per_atom": 0, "magnetic_order": "none"}, "notes_on_the_results": {"notes": ["Part of At 6p lies far down, among the s bands, which pull its lower mark down to −5.6 eV, so that isn't given as a value.", "Within 1.5 eV of the Fermi level the density of states, per eV and atom and averaged over about 0.1 eV, is highest (1.13) at +1.05 eV. Unaveraged, it is under 0.002, as in a gap or a very light band, from about −2.19 to −0.74 eV."]}, "run_times": {"this_property": ["Our DFT code, r²SCAN+rVV10 single point with density of states, 2 runs (12 atoms, 5×5×5 k-mesh, 800-point k-mesh for the density of states): 3.1 to 3.4 min each on 16 vCPUs (Intel Xeon).", "Of these, the runs added for the analysis of the shells (methods run: r²SCAN+rVV10) used 54 vCPU-minutes.", "Of these, the runs added for the analysis of the Fermi level (methods run: r²SCAN+rVV10) used 50 vCPU-minutes.", "A calculation may also rest on runs that weren't added for it."]}}